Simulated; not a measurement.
{"material": "Pmc2₁ InGaN₂(110) [wurtzite (10-10)] on Pmn2₁ Ag₃PSe₄(110)", "family": "junctions of semiconductors and insulators", "design": {"substrate": "Ag3PSe4", "film": "InGaN2", "fit": 1}, "method": "One abrupt interface between two stoichiometric slabs in vacuum, at 0 K, with the film strained to the substrate. Indices are on the axes of each space group's standard setting. Each crystal was relaxed beforehand in r²SCAN+rVV10 in VASP. The learned potential PET-MAD ranked its faces and endings, and with D3 chose the arrangement, and but for magnetic metals and some other magnets set the film's thinning and inner displacements and each slab's far face, which DFT holds as they are. r²SCAN+rVV10 in our DFT code (PAW, 480 eV, dipole correction) relaxed up to 6 Å on each side of the interface, and the same atoms of each slab alone, for up to three pairs of endings. The values are those of the pair with the highest work of separation less the cost of its two cuts, which is the potential's less what the bare slabs gain in DFT. Band edges are those of the unstrained bulk crystals in HSE06, plus any spin–orbit shift from r²SCAN in VASP, lined up by the atoms' potentials in each slab's middle, and followed to the interface along any field there.", "check_against_measurements": {"summary": "The valence offsets were compared with published measurements on 103 pairs, whatever face was measured, and the conduction offsets on 40, many of them derived from measured gaps. They were 0.91 and 0.93 eV off (root mean square). Half of the valence offsets were within 0.38 eV, but 19 missed by over 1 eV, and the worst by 3.9 eV. Sorted afterwards, those with a face that is said to be made neutral by a partly filled plane, or with a warning of a field, did no better than predicting no change, and those with a gap of over 6 eV were about 1.2 eV off. The work and the dipole are unchecked. About a fifth of the library was added after this comparison: most of its magnets, ordered alloys and semimetals, every crystal of over 24 atoms, and those with Pr, Nd or a noble gas.", "properties": {"valence offset": {"bar": "missed, with a mean error in a change of 0.92 eV, against a bar of 0.35 and 1.76 for predicting no change", "least_change_taken_as_resolved": "0.95 eV"}, "conduction offset": {"bar": "missed, with a mean error in a change of 0.70 eV, against a bar of 0.35 and 1.42 for predicting no change", "least_change_taken_as_resolved": "0.95 eV"}}}, "warnings": ["InGaN₂ is a small ordered cell, which stands for a crystal whose mixed atoms are usually disordered. Its gap and band edges may differ from a random one's by a few tenths of an eV.", "Nothing tests how far the two crystals would react in time, or whether this interface could be grown. Other faces, endings or oxygen contents can give very different values."], "caution": "Some of these results are doubtful; see the notes after them.", "substrate": {"formula": "Ag3PSe4", "space_group": "Pmn2_1", "lattice_lengths_A": [7.972, 7.166, 6.817], "face": "(110)", "cells_in_the_ending": 1, "outer_planes_before_relaxing": "AgSe, AgSe at 0.4 Å, Ag at 0.9 Å, Se at 1.4 Å", "on_the_relaxed_bare_face": "each element's outermost atom lies at a depth of 0.0 Å for Se, 0.7 Å for Ag and 1.6 Å for P", "hse06_gap_eV": 1.33, "r2scan_rvv10_gap_without_spin_orbit_coupling_eV": 0.7, "spin_orbit_coupling_included": true, "bare_ionisation_energy_eV": 5.67, "bare_electron_affinity_eV": 4.34}, "film": {"formula": "InGaN2", "space_group": "Pmc2_1", "lattice_lengths_A": [3.341, 5.848, 5.45], "face": "(110)", "cells_in_the_ending": 1, "outer_planes_before_relaxing": "InGaN₂, InGaN₂ at 1.0 Å, InGaN₂ at 3.0 Å", "on_the_relaxed_bare_face": "each element's outermost atom lies at a depth of 0.0 Å for N, 0.1 Å for In and 0.4 Å for Ga", "note": "The lattice lengths are the unstrained crystal's, and the bare levels the strained film's.", "hse06_gap_eV": 1.59, "r2scan_rvv10_gap_without_spin_orbit_coupling_eV": 0.82, "spin_orbit_coupling_included": true, "bare_ionisation_energy_eV": 5.92, "bare_electron_affinity_eV": 4.33}, "fit": "2 cells of InGaN₂(110) on 1 of Ag₃PSe₄(110), with [1-10] along [001], in 73.1 Å² and 208 atoms; the film is strained by +1.2% and −1.7% in the plane and +0.1% along its normal", "values": {"valence_offset_eV": -0.52, "conduction_offset_eV": -0.26, "work_of_separation_J_per_m2": 0.93, "shortest_distance_across_A": 2.15, "interface_dipole_eV": -0.27, "alignment": "staggered (type II), with the lower conduction edge in InGaN₂ and the higher valence edge in Ag₃PSe₄"}, "standard_errors": {}, "definitions": {"valence_offset_eV": "The film's valence edge less the substrate's.", "conduction_offset_eV": "The film's conduction edge less the substrate's.", "work_of_separation_J_per_m2": "The energy to part the interface into two relaxed slabs, with the film still strained.", "shortest_distance_across_A": "The shortest distance between an atom of the substrate and one of the film.", "interface_dipole_eV": "How far joining raises the film's levels against the substrate's, from where a common vacuum level puts them."}, "search": ["the learned potential PET-MAD, with D3's dispersion, relaxed 32 placings, and has a work of separation of 0.91 J/m² for this one", "Ag₃PSe₄ ends, before relaxing and in one cell of its face, in AgSe, AgSe at 0.4 Å, Ag at 0.9 Å, Se at 1.4 Å", "InGaN₂ ends, before relaxing and in one cell of its face, in InGaN₂, InGaN₂ at 1.0 Å, InGaN₂ at 3.0 Å", "InGaN₂'s indices are on its ordered cell's axes, and its (110) is the (10-10) face of its parent wurtzite"], "other_endings": [], "bonding": "shortest distance across 2.15 Å (N–Ag, the film's atom first); contacts within 1.17 times their covalent radii and 0.7 Å of both atoms' shortest: N–Ag 4.1 per nm² at 2.15–2.20 Å, In–Se 1.4 per nm² at 2.63 Å, Ga–Se 1.4 per nm² at 2.65 Å, Ga–Ag 1.4 per nm² at 2.75 Å, In–Ag 1.4 per nm² at 2.81 Å", "structure": {"cell_A": [[6.817, 0.0, 0.0], [0.0, 10.719, 0.0], [0.0, 0.0, 64.0]], "symbols": "Ag Se Ag Se Ag Se P Se Se P Se Ag Ag Se Se Ag Ag Se Ag Se Ag Se P Se Se P Se Ag Ag Se Se Ag Ag Se Ag Se Ag Se P Se Se P Se Ag Ag Se Se Ag Ag Se Ag Se Ag Se P Se Se P Se Ag Se Ag Se Ag Ag Se Ag Se Ag Se P Se Se P Se Ag Ag Se Se Ag N In Ga N N Ga In N N In Ga N N Ga In N N In Ga N N Ga In N N In Ga N N Ga In N N In Ga N N Ga In N N In Ga N N Ga In N N In Ga N N Ga In N N In Ga N N Ga In N N In Ga N N Ga In N N In Ga N N Ga In N N In Ga N N Ga In N N In Ga N N Ga In N N In Ga N N Ga In N N In Ga N N Ga In N N In Ga N N Ga In N N In Ga N N Ga In N", "substrate_atoms": 80, "positions_from_the_learned_potential_A": [[2.9, 6.31, 8.51], [0.47, 5.77, 7.75], [6.38, 7.87, 8.93], [3.99, 8.66, 8.27], [2.72, 2.29, 10.18], [0.54, 2.45, 8.82], [6.55, 4.45, 9.36], [4.33, 4.18, 9.1], [1.1, 9.4, 10.34], [3.3, 9.14, 10.3], [4.27, 0.36, 10.84], [0.04, 1.09, 10.91], [3.01, 5.15, 11.2], [0.38, 5.08, 11.43], [4.01, 7.59, 11.76], [6.68, 7.7, 11.95], [3.41, 1.38, 13.11], [0.72, 1.13, 13.39], [6.42, 3.47, 13.48], [3.88, 3.96, 13.48], [3.01, 8.35, 14.02], [0.47, 8.4, 14.51], [6.6, 10.5, 14.89], [4.38, 10.47, 14.92], [0.98, 4.59, 15.5], [3.2, 4.56, 15.53], [3.88, 6.66, 15.91], [6.42, 6.71, 16.4], [3.01, 0.87, 16.93], [0.47, 0.38, 16.93], [4.13, 3.21, 17.03], [6.81, 2.96, 17.31], [3.41, 7.31, 18.44], [0.72, 7.06, 18.72], [6.42, 9.4, 18.81], [3.88, 9.89, 18.81], [3.01, 3.56, 19.35], [0.47, 3.61, 19.84], [6.6, 5.71, 20.22], [4.38, 5.68, 20.25], [0.98, 10.52, 20.83], [3.2, 10.49, 20.86], [3.88, 1.87, 21.24], [6.42, 1.92, 21.73], [3.01, 6.8, 22.26], [0.47, 6.31, 22.26], [4.13, 9.14, 22.36], [6.81, 8.89, 22.64], [3.41, 2.52, 23.77], [0.72, 2.27, 24.04], [6.42, 4.61, 24.14], [3.88, 5.1, 24.14], [3.01, 9.49, 24.68], [0.47, 9.54, 25.16], [6.6, 0.92, 25.55], [4.38, 0.89, 25.58], [0.98, 5.73, 26.16], [3.2, 5.7, 26.19], [3.88, 7.8, 26.57], [6.42, 7.85, 27.06], [0.47, 1.52, 27.59], [3.01, 2.01, 27.59], [4.13, 4.35, 27.69], [6.81, 4.1, 27.97], [3.34, 7.97, 29.22], [0.65, 7.95, 29.49], [6.37, 10.32, 29.27], [3.76, 10.69, 29.17], [2.66, 4.46, 29.77], [0.23, 4.38, 30.56], [6.6, 6.49, 30.97], [4.34, 6.56, 31.22], [1.13, 0.85, 31.41], [3.39, 1.0, 31.11], [4.06, 2.99, 31.45], [0.85, 2.75, 33.09], [3.96, 7.96, 33.25], [0.85, 6.99, 32.85], [4.67, 10.51, 32.48], [0.89, 9.69, 33.05], [0.8, 6.26, 56.2], [0.74, 8.31, 56.13], [4.09, 8.27, 55.9], [3.98, 6.5, 56.25], [2.52, 9.19, 55.42], [2.45, 0.41, 55.38], [5.75, 0.41, 55.39], [5.73, 8.98, 55.24], [2.49, 6.25, 53.4], [2.41, 8.41, 53.35], [5.77, 8.39, 53.3], [5.67, 6.47, 53.32], [4.2, 9.16, 52.49], [4.12, 0.38, 52.43], [0.64, 0.4, 52.42], [0.58, 8.95, 52.36], [4.16, 6.25, 50.52], [4.1, 8.41, 50.49], [0.63, 8.41, 50.46], [0.54, 6.47, 50.4], [5.89, 9.15, 49.58], [5.8, 0.36, 49.53], [2.33, 0.38, 49.49], [2.26, 8.93, 49.46], [5.84, 6.25, 47.61], [5.78, 8.41, 47.58], [2.31, 8.41, 47.55], [2.22, 6.47, 47.5], [0.75, 9.15, 46.67], [0.66, 0.36, 46.62], [4.0, 0.38, 46.59], [3.94, 8.93, 46.56], [0.7, 6.25, 44.71], [0.64, 8.41, 44.68], [3.99, 8.41, 44.65], [3.9, 6.47, 44.59], [2.42, 9.15, 43.77], [2.34, 0.36, 43.72], [5.68, 0.38, 43.68], [5.62, 8.93, 43.65], [2.37, 6.25, 41.8], [2.32, 8.41, 41.77], [5.66, 8.41, 41.74], [5.57, 6.47, 41.69], [4.1, 9.15, 40.86], [4.01, 0.36, 40.81], [0.54, 0.38, 40.78], [0.48, 8.93, 40.75], [4.06, 6.25, 38.89], [4.01, 8.41, 38.87], [0.52, 8.41, 38.86], [0.44, 6.47, 38.77], [5.79, 9.15, 37.97], [5.67, 0.36, 37.96], [2.26, 0.38, 37.91], [2.16, 8.93, 37.91], [5.73, 6.25, 36.0], [5.7, 8.39, 35.95], [2.19, 8.4, 36.02], [2.1, 6.47, 35.85], [0.67, 9.23, 35.18], [0.53, 0.35, 35.42], [3.91, 0.36, 34.93], [3.81, 8.93, 35.16], [0.8, 0.9, 56.2], [0.74, 2.95, 56.13], [4.09, 2.91, 55.9], [3.98, 1.14, 56.25], [2.52, 3.83, 55.42], [2.45, 5.77, 55.38], [5.75, 5.77, 55.39], [5.73, 3.62, 55.24], [2.49, 0.89, 53.4], [2.41, 3.06, 53.35], [5.77, 3.03, 53.3], [5.67, 1.11, 53.32], [4.2, 3.8, 52.49], [4.12, 5.74, 52.43], [0.64, 5.76, 52.42], [0.58, 3.59, 52.36], [4.16, 0.89, 50.52], [4.1, 3.05, 50.49], [0.63, 3.05, 50.46], [0.54, 1.11, 50.4], [5.89, 3.79, 49.58], [5.8, 5.72, 49.53], [2.33, 5.74, 49.49], [2.26, 3.57, 49.46], [5.84, 0.89, 47.61], [5.78, 3.05, 47.58], [2.31, 3.05, 47.55], [2.22, 1.11, 47.5], [0.75, 3.79, 46.67], [0.66, 5.72, 46.62], [4.0, 5.74, 46.59], [3.94, 3.57, 46.56], [0.7, 0.89, 44.71], [0.64, 3.05, 44.68], [3.99, 3.05, 44.65], [3.9, 1.11, 44.59], [2.42, 3.79, 43.77], [2.34, 5.72, 43.72], [5.68, 5.74, 43.68], [5.62, 3.57, 43.65], [2.37, 0.89, 41.8], [2.32, 3.05, 41.77], [5.66, 3.05, 41.74], [5.57, 1.11, 41.69], [4.1, 3.79, 40.86], [4.01, 5.72, 40.81], [0.54, 5.74, 40.78], [0.48, 3.57, 40.75], [4.07, 0.92, 38.92], [4.01, 3.09, 38.84], [0.52, 3.05, 38.84], [0.45, 1.11, 38.77], [5.8, 3.78, 37.93], [5.69, 5.7, 37.92], [2.23, 5.72, 37.88], [2.14, 3.57, 37.86], [5.68, 0.95, 36.05], [5.67, 3.12, 35.87], [2.22, 3.11, 35.92], [2.17, 1.16, 35.87], [0.67, 3.79, 34.96], [0.53, 5.67, 35.11], [3.89, 5.68, 34.95], [3.82, 3.62, 35.04]], "relaxed_positions_A": [[2.9, 6.31, 8.51], [0.47, 5.77, 7.75], [6.38, 7.87, 8.93], [3.99, 8.66, 8.27], [2.72, 2.29, 10.18], [0.54, 2.45, 8.82], [6.55, 4.45, 9.36], [4.33, 4.18, 9.1], [1.1, 9.4, 10.34], [3.3, 9.14, 10.3], [4.27, 0.36, 10.84], [0.04, 1.09, 10.91], [3.01, 5.15, 11.2], [0.38, 5.08, 11.43], [4.01, 7.59, 11.76], [6.68, 7.7, 11.95], [3.41, 1.38, 13.11], [0.72, 1.13, 13.39], [6.42, 3.47, 13.48], [3.88, 3.96, 13.48], [3.01, 8.35, 14.02], [0.47, 8.4, 14.51], [6.6, 10.5, 14.89], [4.38, 10.47, 14.92], [0.98, 4.59, 15.5], [3.2, 4.56, 15.53], [3.88, 6.66, 15.91], [6.42, 6.71, 16.4], [3.01, 0.87, 16.93], [0.47, 0.38, 16.93], [4.13, 3.21, 17.03], [6.81, 2.96, 17.31], [3.41, 7.31, 18.44], [0.72, 7.06, 18.72], [6.42, 9.4, 18.81], [3.88, 9.89, 18.81], [3.01, 3.56, 19.35], [0.47, 3.61, 19.84], [6.6, 5.71, 20.22], [4.38, 5.68, 20.25], [0.98, 10.52, 20.83], [3.2, 10.49, 20.86], [3.88, 1.87, 21.24], [6.42, 1.92, 21.73], [3.01, 6.8, 22.26], [0.47, 6.31, 22.26], [4.13, 9.14, 22.36], [6.81, 8.89, 22.64], [3.41, 2.52, 23.77], [0.72, 2.27, 24.04], [6.42, 4.61, 24.14], [3.88, 5.1, 24.14], [3.01, 9.49, 24.68], [0.47, 9.54, 25.16], [6.6, 0.92, 25.55], [4.38, 0.89, 25.58], [0.98, 5.73, 26.16], [3.2, 5.7, 26.19], [3.88, 7.8, 26.57], [6.42, 7.85, 27.06], [0.47, 1.52, 27.59], [3.01, 2.01, 27.59], [4.13, 4.35, 27.69], [6.81, 4.1, 27.97], [3.34, 7.98, 29.2], [0.65, 7.98, 29.49], [6.36, 10.35, 29.29], [3.75, 10.7, 29.16], [2.65, 4.51, 29.77], [0.24, 4.39, 30.54], [6.61, 6.5, 30.95], [4.35, 6.59, 31.2], [1.12, 0.85, 31.41], [3.38, 1.01, 31.11], [4.06, 3.0, 31.41], [0.83, 2.73, 33.1], [3.94, 7.97, 33.26], [0.85, 6.98, 32.84], [4.66, 10.51, 32.47], [0.89, 9.67, 33.07], [0.81, 6.26, 56.22], [0.75, 8.3, 56.15], [4.1, 8.27, 55.91], [3.99, 6.49, 56.26], [2.53, 9.18, 55.43], [2.46, 0.41, 55.4], [5.75, 0.4, 55.41], [5.74, 8.97, 55.25], [2.5, 6.25, 53.41], [2.41, 8.41, 53.36], [5.78, 8.38, 53.32], [5.68, 6.46, 53.33], [4.21, 9.15, 52.5], [4.13, 0.37, 52.44], [0.65, 0.39, 52.43], [0.59, 8.94, 52.37], [4.17, 6.25, 50.53], [4.11, 8.41, 50.5], [0.64, 8.4, 50.47], [0.55, 6.47, 50.42], [5.9, 9.14, 49.59], [5.81, 0.36, 49.54], [2.33, 0.38, 49.51], [2.27, 8.93, 49.48], [5.84, 6.25, 47.63], [5.79, 8.41, 47.6], [2.32, 8.4, 47.56], [2.23, 6.47, 47.51], [0.76, 9.14, 46.69], [0.67, 0.36, 46.63], [4.01, 0.38, 46.6], [3.95, 8.93, 46.57], [0.7, 6.25, 44.72], [0.65, 8.41, 44.69], [3.99, 8.4, 44.66], [3.91, 6.47, 44.61], [2.43, 9.14, 43.78], [2.34, 0.36, 43.73], [5.69, 0.38, 43.7], [5.63, 8.93, 43.67], [2.38, 6.25, 41.82], [2.32, 8.41, 41.79], [5.67, 8.4, 41.75], [5.58, 6.47, 41.7], [4.11, 9.14, 40.88], [4.02, 0.36, 40.83], [0.55, 0.38, 40.79], [0.49, 8.93, 40.76], [4.06, 6.24, 38.91], [4.02, 8.4, 38.88], [0.52, 8.4, 38.87], [0.44, 6.47, 38.78], [5.79, 9.15, 37.99], [5.68, 0.36, 37.97], [2.27, 0.38, 37.92], [2.16, 8.94, 37.93], [5.72, 6.25, 36.01], [5.71, 8.39, 35.97], [2.19, 8.4, 36.03], [2.1, 6.47, 35.86], [0.67, 9.23, 35.21], [0.54, 0.35, 35.41], [3.92, 0.36, 34.93], [3.82, 8.93, 35.19], [0.81, 0.9, 56.22], [0.75, 2.94, 56.15], [4.1, 2.91, 55.91], [3.99, 1.13, 56.26], [2.53, 3.82, 55.43], [2.46, 5.77, 55.4], [5.75, 5.76, 55.41], [5.74, 3.61, 55.25], [2.5, 0.89, 53.41], [2.41, 3.05, 53.36], [5.78, 3.02, 53.32], [5.68, 1.1, 53.33], [4.21, 3.79, 52.5], [4.13, 5.73, 52.44], [0.65, 5.75, 52.43], [0.59, 3.58, 52.37], [4.17, 0.89, 50.53], [4.11, 3.05, 50.5], [0.64, 3.04, 50.47], [0.55, 1.11, 50.42], [5.9, 3.78, 49.59], [5.81, 5.72, 49.54], [2.33, 5.74, 49.51], [2.27, 3.57, 49.48], [5.84, 0.89, 47.63], [5.79, 3.05, 47.6], [2.32, 3.04, 47.56], [2.23, 1.11, 47.51], [0.76, 3.78, 46.69], [0.67, 5.72, 46.63], [4.01, 5.74, 46.6], [3.95, 3.57, 46.57], [0.7, 0.89, 44.72], [0.65, 3.05, 44.69], [3.99, 3.04, 44.66], [3.91, 1.11, 44.61], [2.43, 3.78, 43.78], [2.34, 5.72, 43.73], [5.69, 5.74, 43.7], [5.63, 3.57, 43.67], [2.38, 0.89, 41.82], [2.32, 3.05, 41.79], [5.67, 3.04, 41.75], [5.58, 1.11, 41.7], [4.11, 3.78, 40.88], [4.02, 5.72, 40.83], [0.55, 5.74, 40.79], [0.49, 3.57, 40.76], [4.07, 0.92, 38.94], [4.01, 3.09, 38.86], [0.52, 3.04, 38.85], [0.45, 1.1, 38.78], [5.81, 3.78, 37.96], [5.69, 5.7, 37.93], [2.23, 5.72, 37.88], [2.14, 3.57, 37.88], [5.68, 0.95, 36.06], [5.68, 3.11, 35.9], [2.22, 3.11, 35.93], [2.18, 1.16, 35.88], [0.66, 3.79, 34.97], [0.53, 5.66, 35.12], [3.89, 5.7, 34.92], [3.82, 3.64, 35.09]], "largest_force_eV_per_A": 0.043}, "notes_on_the_results": {"warnings": ["The joined cell has rearranged, moving an atom of Ag in Ag₃PSe₄ by 1.5 Å, and another search could end elsewhere.", "Alone, the slab of Ag₃PSe₄ has rearranged, moving an atom of Ag by 1.6 Å. Its bare levels are that slab's, and the work is measured against it."]}, "run_times": ["structure search with the learned potential PET-MAD and D3 (208 atoms): 377 s on 16 vCPUs (Intel Xeon).", "r²SCAN+rVV10 potentials and edges of a bulk crystal in our DFT code, 2 runs (8 to 16 atoms): 4 to 12 s each on 16 vCPUs (AMD EPYC).", "HSE06 band edges of a bulk crystal in our DFT code, 2 runs (8 to 16 atoms): 16 to 22 s each on 16 vCPUs (AMD EPYC).", "r²SCAN+rVV10 relaxation of a slab in our DFT code, 3 runs (80 to 208 atoms): 138 to 1,301 s each on 16 vCPUs (Intel Xeon).", "r²SCAN+rVV10 single point of a slab in our DFT code, 3 runs (80 to 208 atoms): 71 to 607 s each on 16 vCPUs (Intel Xeon)."]}